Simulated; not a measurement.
{"series": "Wet etching by water, helped by H₃PO₄, with 3 further water molecules: Si–OH on a siloxane cage", "what_changes": "the cage", "about": "These values are gathered from the members' own records, and the series may have further members that aren't given here. A pair of members is compared in the methods that have both. The methods disagree on it if two put it in opposite orders, each by more than any stated margin, and it's otherwise too close to tell if one is within that margin. Signs are counted likewise. A percentage is null where the mean size is within the margin. Agreement between methods doesn't show that they're right.", "quantities": [{"quantity": "the free-energy barrier at 25 °C, in kJ/mol, as the largest rise from the separate reactants, their complex or an intermediate", "methods_and_checks": ["Each cluster is a free molecule, whose name gives the bond that breaks after a dash, or as atoms 1 and 2 of its SMILES, and one step's rate isn't a film's etch rate. The functionals' values are def2-TZVPD single points by PySCF 2.15.1, in SMD water unless another continuum is named, on B3LYP-D4's structures, which a learned potential proposed, and with B3LYP-D4's vibrations. Any CCSD(T) is Psi4 1.11's DLPNO, with MP2's correction to the basis limit and ωB97M-V's solvation. The separate reactants are the cluster alone, and the etchant with its waters, each at 1 mol/L but for water, which is pure. Every method's barrier is along the path whose top is the lowest found by ωB97M-V, though it may start from a minimum beside that path, and every method's highest free energy is on that same path, which needn't be the lowest by the other methods. These calculations missed their check against measurements. ωB97M-V's barriers are 13 kJ/mol (17%) off on average for molecules in water, and order 49 of 53 clearly different pairs rightly, but its differences are about as far off as the measured ones are large. Against films' etch rates it's 27 kJ/mol (30%) off for Si, Ge and their compounds, and 44 (54%) too low for metals' oxides. It orders only 24 of 35 clear pairs of films rightly, and wrongly makes nitride faster than silica in dilute HF, and Ge slower than Si in H₂O₂.", "Water's own path also runs in such a bath, so a barrier above water's doesn't mean that this etchant slows the step."], "members": [{"member": "Si–OH at a corner of the cage Si₄O₆, whose other corners bear H", "note": "Associative. Its record lists a doubt.", "ωB97M-V": 58.9, "LC-ωPBE-D3(BJ)": 52.0}, {"member": "Si–OH at a bridgehead of the cage Si(OSiH₂O)₃SiH", "note": "Associative.", "ωB97M-V": 79.4, "PBE0-D3(BJ)": 73.0, "r²SCAN-D4": 65.2, "LC-ωPBE-D3(BJ)": 72.9, "ωB97M-V in C-PCM": 81.2}, {"member": "Si–OH at a corner of the cube Si₈O₁₂, whose other corners bear H", "note": "Associative. Its record lists a doubt.", "ωB97M-V": 85.8, "PBE0-D3(BJ)": 79.3, "r²SCAN-D4": 72.7, "LC-ωPBE-D3(BJ)": 78.7, "ωB97M-V in C-PCM": 87.7}]}, {"quantity": "the path's highest free energy above the separate reactants at 25 °C, in kJ/mol", "methods_and_checks": ["Each cluster is a free molecule, whose name gives the bond that breaks after a dash, or as atoms 1 and 2 of its SMILES, and one step's rate isn't a film's etch rate. The functionals' values are def2-TZVPD single points by PySCF 2.15.1, in SMD water unless another continuum is named, on B3LYP-D4's structures, which a learned potential proposed, and with B3LYP-D4's vibrations. Any CCSD(T) is Psi4 1.11's DLPNO, with MP2's correction to the basis limit and ωB97M-V's solvation. The separate reactants are the cluster alone, and the etchant with its waters, each at 1 mol/L but for water, which is pure. Every method's barrier is along the path whose top is the lowest found by ωB97M-V, though it may start from a minimum beside that path, and every method's highest free energy is on that same path, which needn't be the lowest by the other methods. These calculations missed their check against measurements. ωB97M-V's barriers are 13 kJ/mol (17%) off on average for molecules in water, and order 49 of 53 clearly different pairs rightly, but its differences are about as far off as the measured ones are large. Against films' etch rates it's 27 kJ/mol (30%) off for Si, Ge and their compounds, and 44 (54%) too low for metals' oxides. It orders only 24 of 35 clear pairs of films rightly, and wrongly makes nitride faster than silica in dilute HF, and Ge slower than Si in H₂O₂.", "Water's own path also runs in such a bath, so a barrier above water's doesn't mean that this etchant slows the step."], "members": [{"member": "Si–OH at a corner of the cage Si₄O₆, whose other corners bear H", "ωB97M-V": 58.9, "LC-ωPBE-D3(BJ)": 52.0}, {"member": "Si–OH at a bridgehead of the cage Si(OSiH₂O)₃SiH", "ωB97M-V": 79.4, "PBE0-D3(BJ)": 73.0, "r²SCAN-D4": 65.2, "LC-ωPBE-D3(BJ)": 72.9, "ωB97M-V in C-PCM": 81.2}, {"member": "Si–OH at a corner of the cube Si₈O₁₂, whose other corners bear H", "ωB97M-V": 85.8, "PBE0-D3(BJ)": 79.3, "r²SCAN-D4": 72.7, "LC-ωPBE-D3(BJ)": 78.7, "ωB97M-V in C-PCM": 87.7}]}]}